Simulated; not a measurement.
{"material": "F-43m InP(111)B on P6₃mc CdSe(10-10)", "family": "junctions of semiconductors and insulators", "design": {"substrate": "CdSe", "film": "InP", "fit": 1}, "method": "One abrupt interface between two stoichiometric slabs in vacuum, at 0 K, with the film strained to the substrate. Indices are on the axes of each space group's standard setting. Each crystal was relaxed beforehand in r²SCAN+rVV10 in VASP. The learned potential PET-MAD ranked its faces and endings, and with D3 chose the arrangement, and but for magnetic metals and some other magnets set the film's thinning and inner displacements and each slab's far face, which DFT holds as they are. r²SCAN+rVV10 in our DFT code (PAW, 480 eV, dipole correction) relaxed up to 6 Å on each side of the interface, and the same atoms of each slab alone, for up to three pairs of endings. The values are those of the pair with the highest work of separation less the cost of its two cuts, which is the potential's less what the bare slabs gain in DFT. Band edges are those of the unstrained bulk crystals in HSE06, plus any spin–orbit shift from r²SCAN in VASP, lined up by the atoms' potentials in each slab's middle, and followed to the interface along any field there.", "check_against_measurements": {"summary": "The valence offsets were compared with published measurements on 103 pairs, whatever face was measured, and the conduction offsets on 40, many of them derived from measured gaps. They were 0.91 and 0.93 eV off (root mean square). Half of the valence offsets were within 0.38 eV, but 19 missed by over 1 eV, and the worst by 3.9 eV. Sorted afterwards, those with a face that is said to be made neutral by a partly filled plane, or with a warning of a field, did no better than predicting no change, and those with a gap of over 6 eV were about 1.2 eV off. The work and the dipole are unchecked. About a fifth of the library was added after this comparison: most of its magnets, ordered alloys and semimetals, every crystal of over 24 atoms, and those with Pr, Nd or a noble gas.", "properties": {"valence offset": {"bar": "missed, with a mean error in a change of 0.92 eV, against a bar of 0.35 and 1.76 for predicting no change", "least_change_taken_as_resolved": "0.95 eV"}, "conduction offset": {"bar": "missed, with a mean error in a change of 0.70 eV, against a bar of 0.35 and 1.42 for predicting no change", "least_change_taken_as_resolved": "0.95 eV"}}}, "known_limit": "Our DFT code often warns that a k-mesh, which is shifted off Γ, lacks the crystal's symmetry. For 107 bulk crystals with that warning, the HSE06 gaps were within 0.1 eV of VASP's. Its effect on the slabs is untested.", "warnings": ["InP's bare levels, and so the dipole, are those of its partly filled plane, and may be far from a real surface's.", "Nothing tests whether the two crystals would react, or whether this interface could be grown. Other faces, endings or oxygen contents can give very different values."], "caution": "Some of these results are doubtful; see the notes after them.", "substrate": {"formula": "CdSe", "space_group": "P6_3mc", "lattice_lengths_A": [4.328, 4.328, 7.049], "face": "(10-10)", "cells_in_the_ending": 1, "outer_planes_before_relaxing": "CdSe, CdSe at 1.2 Å", "hse06_gap_eV": 1.46, "r2scan_rvv10_gap_without_spin_orbit_coupling_eV": 1.08, "spin_orbit_coupling_included": true, "bare_ionisation_energy_eV": 6.22, "bare_electron_affinity_eV": 4.77}, "film": {"formula": "InP", "space_group": "F-43m", "lattice_lengths_A": [5.886, 5.886, 5.886], "face": "(111)B", "cells_in_the_ending": 4, "outer_planes_before_relaxing": "In, P₄ at 2.5 Å", "note": "The lattice lengths are the unstrained crystal's, and the bare levels the strained film's.", "hse06_gap_eV": 1.38, "r2scan_rvv10_gap_without_spin_orbit_coupling_eV": 1.06, "spin_orbit_coupling_included": true, "bare_ionisation_energy_eV": 5.14, "bare_electron_affinity_eV": 3.76}, "fit": "4 cells of InP(111)B on 2 of CdSe(10-10), with [10-1] along [1-21-3], in 61.0 Å² and 104 atoms; the film is strained by +4.0% and −2.2% in the plane and −0.5% along its normal", "values": {"valence_offset_eV": 0.55, "conduction_offset_eV": 0.48, "work_of_separation_J_per_m2": 0.95, "shortest_distance_across_A": 2.52, "interface_dipole_eV": -0.54, "alignment": "staggered (type II), with the lower conduction edge in CdSe and the higher valence edge in InP"}, "standard_errors": {}, "definitions": {"valence_offset_eV": "The film's valence edge less the substrate's.", "conduction_offset_eV": "The film's conduction edge less the substrate's.", "work_of_separation_J_per_m2": "The energy to part the interface into two relaxed slabs, with the film still strained.", "shortest_distance_across_A": "The shortest distance between an atom of the substrate and one of the film.", "interface_dipole_eV": "How far joining raises the film's levels against the substrate's, from where a common vacuum level puts them."}, "search": ["the learned potential PET-MAD, with D3's dispersion, relaxed 32 placings of 2 pairs of endings, and has a work of separation of 0.99 J/m² for this one", "CdSe ends, before relaxing and in one cell of its face, in CdSe, CdSe at 1.2 Å", "InP(111)B is made neutral by a partly filled outer plane, and ends, before relaxing and in 4 cells of its face, in In, P₄ at 2.5 Å"], "other_endings": ["in the same DFT with InP ending in P₃, In₄ at 0.8 Å, which ranks 0.39 J/m² behind: valence offset +0.76 eV, conduction offset +0.69 eV, dipole +0.89 eV and work of separation 0.69 J/m² (its joined cell's furthest atom, of In, moved 0.53 Å; less sure, for states deep in a bare slab's gap)"], "bonding": "shortest distance across 2.52 Å (P–Cd, the film's atom first); contacts within 1.17 times their covalent radii and 0.7 Å of both atoms' shortest: P–Cd 4.9 per nm² at 2.52–2.55 Å, In–Se 4.9 per nm² at 2.64–2.80 Å, In–Cd 1.6 per nm² at 3.00 Å", "structure": {"cell_A": [[4.328, 7.049, 0.0], [-4.328, 7.049, 0.0], [0.0, 0.0, 57.6]], "symbols": "Cd Se Cd Se Cd Se Cd Se Cd Se Cd Se Cd Se Cd Se Cd Se Cd Se Cd Se Cd Se Cd Se Cd Se Cd Se Cd Se Cd Se Cd Se Cd Se Cd Se Cd Se Cd Se Cd Se Cd Se In In In P P P P In In In In P P P P In In In In P P P P In In In In P P P P In In In In P P P P In In In In P P P P In In In In P P P P In", "substrate_atoms": 48, "positions_from_the_learned_potential_A": [[2.17, 6.54, 7.91], [2.16, 4.15, 7.07], [0.0, 3.52, 8.42], [0.0, 0.8, 8.54], [0.0, 14.05, 11.06], [-0.0, 11.4, 10.97], [-2.16, 10.57, 12.25], [-2.16, 7.92, 12.25], [2.16, 7.05, 14.75], [2.16, 4.39, 14.75], [0.0, 3.52, 16.0], [0.0, 0.87, 16.0], [-0.0, 14.1, 18.5], [-0.0, 11.44, 18.5], [-2.16, 10.57, 19.75], [-2.16, 7.92, 19.75], [2.16, 7.05, 22.25], [2.16, 4.39, 22.25], [0.0, 3.78, 23.64], [-0.0, 1.08, 23.17], [-0.01, 13.38, 24.94], [0.01, 11.04, 26.31], [-2.24, 9.84, 27.44], [-2.29, 7.3, 26.6], [-2.16, 6.54, 7.91], [-2.16, 4.15, 7.07], [0.0, 10.57, 8.42], [0.0, 7.85, 8.54], [0.0, 7.0, 11.06], [-0.0, 4.35, 10.97], [2.16, 10.57, 12.25], [2.16, 7.92, 12.25], [-2.16, 7.05, 14.75], [-2.16, 4.39, 14.75], [0.0, 10.57, 16.0], [0.0, 7.92, 16.0], [-0.0, 7.05, 18.5], [-0.0, 4.39, 18.5], [2.16, 10.57, 19.75], [2.16, 7.92, 19.75], [-2.16, 7.05, 22.25], [-2.16, 4.39, 22.25], [0.0, 10.21, 23.23], [-0.0, 7.69, 23.64], [-0.0, 6.23, 27.54], [0.01, 3.92, 26.26], [2.25, 9.85, 27.44], [2.29, 7.3, 26.61], [-2.14, 5.65, 50.52], [0.2, 1.9, 50.53], [-0.15, 8.94, 50.53], [-2.14, 10.49, 50.4], [0.21, 6.48, 50.43], [-0.16, 13.53, 50.43], [2.19, 10.13, 50.36], [0.04, 6.56, 47.83], [-2.14, 10.11, 47.82], [2.19, 10.08, 47.75], [0.01, 13.61, 47.83], [0.02, 11.21, 46.97], [2.19, 7.67, 46.97], [-2.14, 7.69, 46.98], [0.03, 4.16, 46.97], [2.18, 7.64, 44.42], [0.02, 11.16, 44.42], [0.02, 4.11, 44.42], [-2.14, 7.64, 44.42], [-2.14, 5.24, 43.59], [0.02, 1.72, 43.59], [0.02, 8.76, 43.59], [2.18, 5.24, 43.59], [0.02, 1.76, 41.04], [-2.14, 5.29, 41.04], [2.18, 5.29, 41.04], [0.02, 8.81, 41.04], [0.02, 6.41, 40.21], [-2.14, 9.94, 40.21], [2.18, 9.94, 40.21], [0.02, 13.46, 40.21], [-2.14, 9.99, 37.66], [0.02, 6.46, 37.66], [0.02, 13.51, 37.66], [2.18, 9.99, 37.66], [2.18, 7.59, 36.83], [0.02, 11.11, 36.83], [0.02, 4.06, 36.83], [-2.14, 7.59, 36.83], [0.02, 11.16, 34.28], [2.18, 7.64, 34.28], [-2.14, 7.64, 34.28], [0.02, 4.11, 34.28], [0.02, 1.71, 33.44], [-2.13, 5.22, 33.48], [2.18, 5.22, 33.48], [0.02, 8.76, 33.43], [-2.07, 5.14, 30.94], [0.01, 1.73, 30.88], [0.01, 8.73, 30.86], [2.09, 5.14, 30.94], [-2.15, 9.84, 29.98], [0.01, 6.32, 30.06], [0.01, 13.32, 30.37], [2.17, 9.84, 29.98], [0.01, 13.32, 27.93]], "relaxed_positions_A": [[2.17, 6.54, 7.91], [2.16, 4.15, 7.07], [0.0, 3.52, 8.42], [0.0, 0.8, 8.54], [0.0, 14.05, 11.06], [-0.0, 11.4, 10.97], [-2.16, 10.57, 12.25], [-2.16, 7.92, 12.25], [2.16, 7.05, 14.75], [2.16, 4.39, 14.75], [0.0, 3.52, 16.0], [0.0, 0.87, 16.0], [0.0, 14.1, 18.5], [0.0, 11.44, 18.5], [-2.16, 10.57, 19.75], [-2.16, 7.92, 19.75], [2.16, 7.05, 22.25], [2.16, 4.39, 22.25], [-0.0, 3.77, 23.66], [0.0, 1.1, 23.13], [-0.0, 13.41, 24.93], [0.01, 11.04, 26.3], [-2.22, 9.83, 27.43], [-2.29, 7.29, 26.58], [-2.16, 6.54, 7.91], [-2.16, 4.15, 7.07], [0.0, 10.57, 8.42], [0.0, 7.85, 8.54], [0.0, 7.0, 11.06], [-0.0, 4.35, 10.97], [2.16, 10.57, 12.25], [2.16, 7.92, 12.25], [-2.16, 7.05, 14.75], [-2.16, 4.39, 14.75], [0.0, 10.57, 16.0], [0.0, 7.92, 16.0], [0.0, 7.05, 18.5], [0.0, 4.39, 18.5], [2.16, 10.57, 19.75], [2.16, 7.92, 19.75], [-2.16, 7.05, 22.25], [-2.16, 4.39, 22.25], [0.0, 10.23, 23.28], [0.0, 7.69, 23.63], [0.0, 6.22, 27.53], [0.01, 3.91, 26.26], [2.24, 9.83, 27.43], [2.3, 7.29, 26.59], [-2.14, 5.66, 50.53], [0.19, 1.91, 50.54], [-0.16, 8.95, 50.54], [-2.14, 10.49, 50.42], [0.21, 6.48, 50.44], [-0.17, 13.53, 50.44], [2.18, 10.13, 50.37], [0.03, 6.57, 47.85], [-2.15, 10.12, 47.84], [2.18, 10.09, 47.76], [0.0, 13.61, 47.85], [0.01, 11.22, 46.98], [2.18, 7.68, 46.98], [-2.15, 7.7, 47.0], [0.02, 4.17, 46.98], [2.18, 7.64, 44.44], [0.01, 11.17, 44.44], [0.01, 4.12, 44.44], [-2.15, 7.64, 44.44], [-2.15, 5.25, 43.61], [0.01, 1.72, 43.61], [0.01, 8.77, 43.61], [2.18, 5.25, 43.61], [0.01, 1.77, 41.06], [-2.15, 5.29, 41.06], [2.18, 5.29, 41.06], [0.01, 8.82, 41.06], [0.01, 6.42, 40.23], [-2.15, 9.94, 40.23], [2.18, 9.94, 40.23], [0.01, 13.47, 40.23], [-2.15, 9.99, 37.68], [0.01, 6.47, 37.68], [0.01, 13.52, 37.68], [2.18, 9.99, 37.68], [2.18, 7.6, 36.85], [0.01, 11.12, 36.85], [0.01, 4.07, 36.85], [-2.15, 7.6, 36.85], [0.01, 11.17, 34.3], [2.18, 7.64, 34.3], [-2.15, 7.64, 34.3], [0.01, 4.12, 34.3], [0.01, 1.72, 33.45], [-2.14, 5.23, 33.49], [2.17, 5.23, 33.49], [0.01, 8.76, 33.44], [-2.06, 5.13, 30.95], [0.01, 1.73, 30.88], [0.01, 8.73, 30.87], [2.09, 5.13, 30.95], [-2.15, 9.84, 29.98], [0.01, 6.31, 30.05], [0.01, 13.3, 30.37], [2.17, 9.84, 29.98], [0.01, 13.32, 27.93]], "largest_force_eV_per_A": 0.031}, "notes_on_the_results": {"warnings": ["The joined cell has rearranged, moving an atom of Cd in CdSe by 1.7 Å, and another search could end elsewhere.", "Alone, the slab of InP has rearranged, moving an atom of In by 2.7 Å. Its bare levels are that slab's, and the work is measured against it."]}, "run_times": ["structure search with the learned potential PET-MAD and D3 (104 atoms): 279 s on 16 vCPUs (AMD EPYC).", "r²SCAN+rVV10 potentials and edges of a bulk crystal in our DFT code, 2 runs (2 to 4 atoms): 6 to 13 s each on 16 vCPUs (AMD EPYC, Intel Xeon).", "HSE06 band edges of a bulk crystal in our DFT code, 2 runs (2 to 4 atoms): 19 to 26 s each on 16 vCPUs (Intel Xeon).", "r²SCAN+rVV10 relaxation of a slab in our DFT code, 5 runs (48 to 104 atoms): 28 to 478 s each on 16 vCPUs (AMD EPYC, Intel Xeon).", "r²SCAN+rVV10 single point of a slab in our DFT code, 5 runs (48 to 104 atoms): 37 to 343 s each on 16 vCPUs (AMD EPYC, Intel Xeon)."]}